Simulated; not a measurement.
{"formula": "CsHfPS5", "space_group": "P-1", "property": "effective masses", "method": {"name": "r²SCAN+rVV10 without spin–orbit coupling or phonons, as the bare bands' conductivity masses, averaged over each edge's carriers at 300 K", "program": "The DFT code and BoltzTraP2 26.3.1", "known_error": "We have no test on bands as narrow as its holes', whose masses depend strongly on the functional, and whose real carriers often hop as small polarons, while in our tests the electrons' masses of 12 semiconductors were 8% off HSE06's."}, "notes": ["A carrier's mass is the harmonic mean over directions.", "The distance to the next band is the least at one k-point, among the states within 0.1 eV of the edge.", "Coordinates of k are in the reciprocal axes of the conventional cell.", "The remaining notes are on the crystal's structure and ground state.", "The gap in r²SCAN+rVV10 is typically 20 to 30% too narrow, by our tests."], "caution": "The crystal's structure or ground state is in some doubt; see the notes after the results.", "structure": {"cell": {"a": 6.652, "b": 7.446, "c": 9.2, "alpha": 104.35, "beta": 98.03, "gamma": 91.83}, "sites": [["Cs", "2i", 0.238, 0.1717, 0.4891], ["Hf", "2i", -0.0013, 0.2265, 0.0014], ["P", "2i", 0.218, 0.5903, 0.2697], ["S", "2i", 0.0921, 0.4484, 0.8251], ["S", "2i", 0.1617, 0.9647, 0.8624], ["S", "2i", 0.2581, 0.6652, 0.4937], ["S", "2i", 0.3335, 0.3423, 0.1752], ["S", "2i", 0.3358, 0.7871, 0.1755]], "relaxed_in": "r²SCAN+rVV10", "starting_structure": "a guess, made by putting other elements into another crystal's structure, and relaxing or resizing it with learned potentials"}, "values": {"electron_mass_mₑ": 1.6, "electron_masses_by_direction_mₑ": {"along b": 0.57, "at 14° from c": 13, "at 6° from the normal to the bc plane": 37}, "electron_density_of_states_mass_mₑ": 3.7, "effective_density_of_conduction_states_at_300_K_per_cm3": 1.8e+20, "conduction_bottom_at": "zone-boundary point k = (0, 0, 0.5)", "distance_to_the_next_conduction_band_eV": 0.35, "hole_mass_mₑ": 3.0, "hole_masses_by_direction_mₑ": {"at 17° from [1−1−1]": 2.3, "at 14° from [11−1]": 2.9, "at 17° from [101]": 4.7}, "hole_density_of_states_mass_mₑ": 3.6, "effective_density_of_valence_states_at_300_K_per_cm3": 1.7e+20, "valence_top_at": "zone-boundary point k = (0, 0.5, −0.5)", "distance_to_the_next_valence_band_eV": 0.05}, "ground_state": {"method": "r²SCAN+rVV10", "program": "dft", "energy_above_hull_meV_per_atom": 0, "magnetic_order": "none"}, "notes_on_the_results": {"notes": ["The remaining notes are on the crystal's structure and ground state.", "The crystal's relaxation moved far from the starting structure."]}, "run_times": {"this_property": ["r²SCAN+rVV10 single point with band energies, 5 runs (16 atoms, 24 k-points): from 9 s (bands at 74 k-points) to 37 s (bands at 320 k-points) on 16 vCPUs, summing to 2.0 min.", "BoltzTraP2, band interpolation and Boltzmann transport (16 atoms, 6 bands, 602 irreducible k-points): 6 s on 4 vCPUs (AMD EPYC).", "Together these used 32 vCPU-minutes."]}}